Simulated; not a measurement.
{"formula": "La2Pt9Al16", "space_group": "Immm", "property": "plasma frequency and Fermi velocity", "method": {"name": "r²SCAN", "program": "The DFT code and BoltzTraP2 26.3.1", "known_error": "In our tests on 28 metals, its plasma frequencies missed the measured ones by 13% in the median and were mostly too high, most of all in the magnets Fe and FeSn, at 1.7 and 2.6 times the measured."}, "notes": ["BoltzTraP2 interpolated the bands from 578 irreducible k-points. The sums over the Fermi surface are at 300 K, without spin–orbit coupling. The plasma frequency is Drude's, unscreened. All electrons are taken to have one mean free path λ, which isn't calculated. Correlations that make electrons heavier are left out."], "values": {"plasma_frequency_eV": 3.95, "rms_fermi_velocity_1e5_m_per_s": 6.41, "resistivity_times_mean_free_path_1e-16_ohm_m2": 21.6, "lowest_plasma_frequency_eV": 2.16, "highest_plasma_frequency_eV": 5.77, "resistivity_times_mean_free_path_along_best_axis_1e-16_ohm_m2": 10.6, "resistivity_times_mean_free_path_along_worst_axis_1e-16_ohm_m2": 62.1}, "structure": {"cell": {"a": 4.165, "b": 11.988, "c": 18.302}, "sites": [["La", "4i", 0, 0, 0.2278], ["Pt", "2a", 0, 0, 0], ["Pt", "4h", 0, 0.2485, 0.5], ["Pt", "4j", 0.5, 0, 0.3766], ["Pt", "8l", 0, 0.3126, 0.3409], ["Al", "4g", 0, 0.3862, 0], ["Al", "4j", 0.5, 0, 0.0856], ["Al", "8l", 0, 0.1179, 0.3928], ["Al", "8l", 0, 0.1717, 0.0786], ["Al", "8l", 0, 0.3066, 0.2039]], "relaxed_in": "r²SCAN", "starting_structure": "a guess, made by putting other elements into another crystal's structure, and relaxing or resizing it with learned potentials"}, "ground_state": {"method": "r²SCAN", "program": "dft", "energy_above_hull_meV_per_atom": 0, "magnetic_order": "none"}, "notes_on_the_results": {"notes": ["The plasma frequency is 5.77 eV along a, 2.97 along b and 2.16 along c, with a root mean square of 3.95. On their own k-mesh, these sums have 0.25 states per eV and atom at the Fermi level.", "The resistivity times λ is 10.6 × 10⁻¹⁶ Ω m² along a, 34.6 along b and 62.1 along c, with a harmonic mean of 21.6."]}, "run_times": {"this_property": ["r²SCAN single point with band energies, 7 runs (27 atoms, 144 k-points): from 18 s (bands at 44 k-points) to 85 s (bands at 578 k-points) on 16 vCPUs (AMD EPYC), summing to 6.5 min.", "BoltzTraP2, band interpolation and Boltzmann transport, 4 runs (27 atoms, 13 bands): from 4 s (44 irreducible k-points) to 7 s (578 irreducible k-points) on 4 vCPUs (AMD EPYC), summing to 20 s.", "Together these used 1.8 vCPU-hours."]}}